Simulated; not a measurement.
{"material": "Pnma LaYO₃(110) on I-42d ZnSiAs₂(100)", "family": "junctions of semiconductors and insulators", "design": {"substrate": "ZnSiAs2", "film": "LaYO3", "fit": 1}, "method": "One abrupt interface between two stoichiometric slabs in vacuum, at 0 K, with the film strained to the substrate. Indices are on the axes of each space group's standard setting. Each crystal was relaxed beforehand in r²SCAN+rVV10 in VASP. The learned potential PET-MAD ranked its faces and endings, and with D3 chose the arrangement, and but for magnetic metals and some other magnets set the film's thinning and inner displacements and each slab's far face, which DFT holds as they are. r²SCAN+rVV10 in our DFT code (PAW, 480 eV, dipole correction) relaxed up to 6 Å on each side of the interface, and the same atoms of each slab alone, for up to three pairs of endings. The values are those of the pair with the highest work of separation less the cost of its two cuts, which is the potential's less what the bare slabs gain in DFT. Band edges are those of the unstrained bulk crystals in HSE06, plus any spin–orbit shift from r²SCAN in VASP, lined up by the atoms' potentials in each slab's middle, and followed to the interface along any field there.", "check_against_measurements": {"summary": "The valence offsets were compared with published measurements on 103 pairs, whatever face was measured, and the conduction offsets on 40, many of them derived from measured gaps. They were 0.91 and 0.93 eV off (root mean square). Half of the valence offsets were within 0.38 eV, but 19 missed by over 1 eV, and the worst by 3.9 eV. Sorted afterwards, those with a face that is said to be made neutral by a partly filled plane, or with a warning of a field, did no better than predicting no change, and those with a gap of over 6 eV were about 1.2 eV off. The work and the dipole are unchecked. About a fifth of the library was added after this comparison: most of its magnets, ordered alloys and semimetals, every crystal of over 24 atoms, and those with Pr, Nd or a noble gas.", "properties": {"valence offset": {"bar": "missed, with a mean error in a change of 0.92 eV, against a bar of 0.35 and 1.76 for predicting no change", "least_change_taken_as_resolved": "0.95 eV"}, "conduction offset": {"bar": "missed, with a mean error in a change of 0.70 eV, against a bar of 0.35 and 1.42 for predicting no change", "least_change_taken_as_resolved": "0.95 eV"}}}, "warnings": ["Nothing tests how far the two crystals would react in time, or whether this interface could be grown. Other faces, endings or oxygen contents can give very different values."], "caution": "Some of these results are doubtful; see the notes after them.", "substrate": {"formula": "ZnSiAs2", "space_group": "I-42d", "lattice_lengths_A": [5.592, 5.592, 10.902], "face": "(100)", "cells_in_the_ending": 1, "outer_planes_before_relaxing": "As₂, Zn₂Si₂ at 1.4 Å, As₄ at 2.8 Å (the cut goes through a plane of As₄, and leaves it partly filled, with As₂)", "on_the_relaxed_bare_face": "each element's outermost atom lies at a depth of 0.0 Å for As, 1.5 Å for Si and 1.6 Å for Zn", "hse06_gap_eV": 1.69, "r2scan_rvv10_gap_without_spin_orbit_coupling_eV": 1.37, "spin_orbit_coupling_included": true, "bare_ionisation_energy_eV": 5.29, "bare_electron_affinity_eV": 3.59}, "film": {"formula": "LaYO3", "space_group": "Pnma", "lattice_lengths_A": [6.075, 8.487, 5.868], "face": "(110)", "cells_in_the_ending": 1, "outer_planes_before_relaxing": "La, O₂ at 0.4 Å, O at 0.9 Å, Y₂ at 1.5 Å (the cut goes through a plane of LaO₃, and leaves it partly filled, with O₂)", "on_the_relaxed_bare_face": "each element's outermost atom lies at a depth of 0.0 Å for La, 0.3 Å for O and 1.4 Å for Y", "note": "The lattice lengths are the unstrained crystal's, and the bare levels the strained film's.", "hse06_gap_eV": 6.36, "r2scan_rvv10_gap_without_spin_orbit_coupling_eV": 4.99, "spin_orbit_coupling_included": true, "bare_ionisation_energy_eV": 5.3, "bare_electron_affinity_eV": -1.05}, "fit": "1 cell of LaYO₃(110) on 1 of ZnSiAs₂(100), with [001] along [010], in 61.0 Å² and 144 atoms; the film is strained by +4.5% and −4.7% in the plane and +0.7% along its normal", "values": {"valence_offset_eV": -2.31, "conduction_offset_eV": 2.35, "work_of_separation_J_per_m2": 1.46, "shortest_distance_across_A": 1.65, "interface_dipole_eV": -2.29, "alignment": "straddling (type I), with the lower conduction edge in ZnSiAs₂ and the higher valence edge in ZnSiAs₂"}, "standard_errors": {}, "definitions": {"valence_offset_eV": "The film's valence edge less the substrate's.", "conduction_offset_eV": "The film's conduction edge less the substrate's.", "work_of_separation_J_per_m2": "The energy to part the interface into two relaxed slabs, with the film still strained.", "shortest_distance_across_A": "The shortest distance between an atom of the substrate and one of the film.", "interface_dipole_eV": "How far joining raises the film's levels against the substrate's, from where a common vacuum level puts them."}, "search": ["the learned potential PET-MAD, with D3's dispersion, relaxed 32 placings, and has a work of separation of 1.52 J/m² for this one", "ZnSiAs₂ ends, before relaxing and in one cell of its face, in As₂, Zn₂Si₂ at 1.4 Å, As₄ at 2.8 Å (the cut goes through a plane of As₄, and leaves it partly filled, with As₂)", "LaYO₃ ends, before relaxing and in one cell of its face, in La, O₂ at 0.4 Å, O at 0.9 Å, Y₂ at 1.5 Å (the cut goes through a plane of LaO₃, and leaves it partly filled, with O₂)"], "other_endings": [], "bonding": "shortest distance across 1.65 Å (O–Si, the film's atom first); contacts within 1.17 times their covalent radii and 0.7 Å of both atoms' shortest: O–Si 1.6 per nm² at 1.65 Å, O–Zn 3.3 per nm² at 1.91–1.97 Å, Y–As 4.9 per nm² at 2.84–3.08 Å, La–As 6.6 per nm² at 3.34–3.72 Å", "structure": {"cell_A": [[5.592, 0.0, 0.0], [0.0, 10.902, 0.0], [0.0, 0.0, 56.0]], "symbols": "As As Zn Zn Si Si As As As As Zn Zn Si Si As As As As Zn Zn Si Si As As As As Zn Zn Si Si As As As As Zn Zn Si Si As As As As Zn Zn Si Si As As As As Zn Zn Si Si As As As As Zn Zn Si Si As As La O O O Y Y O O La O O La O O Y Y O O La O O La O O Y Y O O La O O La O O Y Y O O La O O La O O Y Y O O La O O La O O Y Y O O La O O La O O Y Y O O La O O La O O Y Y O O O La", "substrate_atoms": 64, "positions_from_the_learned_potential_A": [[1.09, 0.59, 6.74], [4.82, 9.71, 6.89], [2.11, 6.35, 8.53], [0.36, 2.21, 8.4], [2.85, 10.7, 8.21], [0.4, 8.13, 8.37], [1.54, 9.56, 9.81], [4.31, 6.88, 9.54], [4.02, 1.4, 9.55], [1.39, 4.14, 9.56], [5.53, 0.07, 11.0], [2.88, 8.11, 11.1], [5.54, 5.44, 10.96], [2.77, 2.78, 10.99], [4.19, 4.09, 12.34], [1.47, 1.36, 12.41], [1.33, 6.81, 12.41], [4.19, 9.54, 12.48], [2.8, 5.45, 13.8], [5.59, 2.73, 13.8], [2.8, 10.9, 13.8], [5.59, 8.18, 13.8], [1.4, 9.54, 15.13], [4.26, 6.81, 15.2], [4.12, 1.36, 15.2], [1.4, 4.09, 15.27], [5.59, 10.9, 16.6], [2.8, 8.18, 16.6], [5.59, 5.45, 16.6], [2.8, 2.73, 16.6], [4.19, 4.09, 17.93], [1.47, 1.36, 18.0], [1.33, 6.81, 18.0], [4.19, 9.54, 18.07], [2.8, 5.45, 19.4], [5.59, 2.73, 19.4], [2.8, 10.9, 19.4], [5.59, 8.18, 19.4], [1.4, 9.54, 20.72], [4.26, 6.81, 20.79], [4.12, 1.36, 20.79], [1.4, 4.09, 20.86], [5.59, 10.9, 22.19], [2.8, 8.18, 22.19], [5.59, 5.45, 22.19], [2.8, 2.73, 22.19], [4.2, 4.09, 23.51], [1.45, 1.33, 23.56], [1.31, 6.87, 23.6], [4.22, 9.51, 23.68], [2.85, 5.53, 24.91], [5.58, 2.68, 24.95], [2.74, 10.83, 24.95], [0.01, 8.19, 25.09], [1.51, 9.48, 26.49], [4.28, 6.79, 26.43], [3.98, 1.36, 26.3], [1.45, 4.11, 26.21], [5.47, 0.03, 27.56], [2.91, 7.68, 28.21], [0.12, 5.36, 27.66], [2.8, 2.9, 27.67], [4.56, 3.78, 28.85], [1.18, 6.5, 29.31], [5.25, 9.34, 49.26], [4.4, 7.24, 48.92], [1.78, 9.08, 48.83], [0.34, 0.67, 48.53], [2.35, 0.14, 47.84], [5.27, 5.61, 47.81], [4.12, 9.7, 47.28], [3.12, 1.99, 46.91], [2.7, 7.66, 47.07], [0.51, 3.92, 46.67], [3.55, 5.42, 46.63], [5.34, 1.67, 46.48], [0.45, 7.11, 46.45], [1.45, 10.38, 46.03], [5.27, 9.17, 45.41], [2.44, 3.71, 45.6], [3.6, 7.86, 44.86], [4.59, 0.28, 44.51], [5.13, 5.65, 44.48], [1.43, 2.12, 44.33], [4.14, 3.52, 44.11], [2.35, 10.86, 43.92], [1.77, 5.33, 43.94], [0.78, 8.67, 43.61], [2.48, 7.37, 42.99], [5.28, 1.92, 42.99], [4.18, 6.07, 42.37], [3.2, 9.39, 42.04], [2.62, 3.91, 42.04], [0.73, 0.28, 41.84], [3.53, 1.71, 41.65], [5.42, 8.98, 41.46], [0.4, 3.5, 41.45], [1.39, 6.83, 41.12], [5.28, 5.52, 40.5], [2.48, 0.07, 40.5], [3.58, 4.23, 39.88], [4.57, 7.54, 39.55], [5.14, 2.07, 39.55], [1.44, 9.34, 39.35], [4.23, 10.77, 39.16], [2.34, 7.14, 38.97], [1.77, 1.66, 38.96], [0.78, 4.98, 38.63], [2.48, 3.68, 38.01], [5.28, 9.13, 38.01], [4.18, 2.38, 37.39], [3.2, 5.7, 37.06], [2.62, 0.22, 37.06], [0.73, 7.49, 36.86], [3.53, 8.92, 36.68], [5.42, 5.29, 36.48], [0.4, 10.71, 36.48], [1.39, 3.13, 36.14], [5.28, 1.83, 35.53], [2.48, 7.28, 35.53], [3.54, 0.65, 34.92], [4.55, 3.86, 34.54], [5.21, 9.2, 34.45], [1.31, 5.66, 34.48], [4.18, 7.1, 34.18], [2.32, 3.58, 34.04], [1.92, 8.97, 34.03], [0.76, 1.33, 33.61], [2.5, 0.07, 33.12], [5.25, 5.5, 32.96], [4.28, 9.89, 32.3], [3.1, 1.87, 31.59], [2.61, 7.6, 32.08], [0.71, 3.74, 31.98], [3.22, 5.26, 32.08], [5.43, 1.61, 31.5], [0.34, 7.48, 32.13], [1.44, 10.32, 31.26], [5.41, 8.96, 30.6], [2.35, 3.98, 30.6], [3.39, 8.67, 29.83], [5.11, 0.08, 29.44], [1.95, 2.24, 28.91], [2.75, 0.06, 29.55]], "relaxed_positions_A": [[1.09, 0.59, 6.74], [4.82, 9.71, 6.89], [2.11, 6.35, 8.53], [0.36, 2.21, 8.4], [2.85, 10.7, 8.21], [0.4, 8.13, 8.37], [1.54, 9.56, 9.81], [4.31, 6.88, 9.54], [4.02, 1.4, 9.55], [1.39, 4.14, 9.56], [5.53, 0.07, 11.0], [2.88, 8.11, 11.1], [5.54, 5.44, 10.96], [2.77, 2.78, 10.99], [4.19, 4.09, 12.34], [1.47, 1.36, 12.41], [1.33, 6.81, 12.41], [4.19, 9.54, 12.48], [2.8, 5.45, 13.8], [5.59, 2.73, 13.8], [2.8, 10.9, 13.8], [5.59, 8.18, 13.8], [1.4, 9.54, 15.13], [4.26, 6.81, 15.2], [4.12, 1.36, 15.2], [1.4, 4.09, 15.27], [5.59, 10.9, 16.6], [2.8, 8.18, 16.6], [5.59, 5.45, 16.6], [2.8, 2.73, 16.6], [4.19, 4.09, 17.93], [1.47, 1.36, 18.0], [1.33, 6.81, 18.0], [4.19, 9.54, 18.07], [2.8, 5.45, 19.4], [5.59, 2.73, 19.4], [2.8, 10.9, 19.4], [5.59, 8.18, 19.4], [1.4, 9.54, 20.72], [4.26, 6.81, 20.79], [4.12, 1.36, 20.79], [1.4, 4.09, 20.86], [5.59, 10.9, 22.19], [2.8, 8.18, 22.19], [5.59, 5.45, 22.19], [2.8, 2.73, 22.19], [4.2, 4.09, 23.51], [1.45, 1.33, 23.56], [1.31, 6.87, 23.6], [4.22, 9.51, 23.69], [2.85, 5.54, 24.9], [5.59, 2.69, 24.95], [2.75, 10.84, 24.95], [0.01, 8.19, 25.1], [1.52, 9.48, 26.49], [4.28, 6.8, 26.43], [3.98, 1.36, 26.31], [1.46, 4.12, 26.22], [5.49, 0.06, 27.58], [2.9, 7.69, 28.2], [0.11, 5.36, 27.66], [2.8, 2.89, 27.67], [4.57, 3.77, 28.85], [1.16, 6.51, 29.3], [5.25, 9.34, 49.27], [4.4, 7.23, 48.93], [1.78, 9.08, 48.84], [0.34, 0.66, 48.54], [2.35, 0.14, 47.84], [5.27, 5.61, 47.82], [4.12, 9.69, 47.29], [3.12, 1.99, 46.92], [2.7, 7.66, 47.08], [0.51, 3.92, 46.68], [3.55, 5.42, 46.64], [5.34, 1.66, 46.49], [0.45, 7.1, 46.46], [1.45, 10.38, 46.04], [5.27, 9.16, 45.41], [2.44, 3.71, 45.61], [3.6, 7.86, 44.86], [4.59, 0.28, 44.52], [5.13, 5.65, 44.49], [1.43, 2.11, 44.33], [4.14, 3.52, 44.11], [2.35, 10.86, 43.92], [1.76, 5.33, 43.95], [0.78, 8.67, 43.62], [2.48, 7.37, 43.0], [5.28, 1.92, 43.0], [4.18, 6.07, 42.38], [3.19, 9.39, 42.05], [2.62, 3.91, 42.04], [0.73, 0.28, 41.84], [3.53, 1.71, 41.66], [5.42, 8.98, 41.46], [0.4, 3.5, 41.46], [1.39, 6.82, 41.13], [5.28, 5.52, 40.51], [2.48, 0.07, 40.51], [3.58, 4.22, 39.89], [4.57, 7.54, 39.56], [5.14, 2.07, 39.55], [1.44, 9.34, 39.36], [4.23, 10.77, 39.17], [2.34, 7.14, 38.98], [1.77, 1.66, 38.97], [0.78, 4.97, 38.64], [2.48, 3.68, 38.02], [5.28, 9.13, 38.02], [4.18, 2.38, 37.4], [3.19, 5.69, 37.07], [2.62, 0.22, 37.07], [0.73, 7.49, 36.87], [3.53, 8.92, 36.68], [5.42, 5.29, 36.49], [0.4, 10.71, 36.49], [1.39, 3.13, 36.15], [5.28, 1.83, 35.53], [2.48, 7.28, 35.53], [3.53, 0.68, 34.92], [4.55, 3.85, 34.54], [5.2, 9.2, 34.46], [1.32, 5.67, 34.46], [4.19, 7.09, 34.21], [2.31, 3.57, 34.03], [1.93, 8.98, 34.04], [0.75, 1.31, 33.62], [2.5, 0.08, 33.13], [5.24, 5.5, 32.96], [4.27, 9.89, 32.31], [3.1, 1.87, 31.62], [2.6, 7.62, 32.1], [0.72, 3.75, 31.99], [3.22, 5.28, 32.07], [5.43, 1.62, 31.51], [0.32, 7.49, 32.14], [1.44, 10.3, 31.29], [5.41, 8.96, 30.6], [2.34, 4.01, 30.59], [3.39, 8.67, 29.83], [5.13, 0.06, 29.45], [1.94, 2.24, 28.91], [2.75, 0.06, 29.56]], "largest_force_eV_per_A": 0.042}, "notes_on_the_results": {"known_limit": "Our DFT code often warns that a k-mesh, which is shifted off Γ, lacks the crystal's symmetry. For 107 bulk crystals with that warning, the HSE06 gaps were within 0.1 eV of VASP's. Its effect on the slabs is untested. ", "warnings": ["ZnSiAs₂'s bare levels, and so the dipole, are those of its partly filled plane, and may be far from a real surface's. So may the line-up, where the crystals hardly bond.", "LaYO₃'s bare levels, and so the dipole, are those of its partly filled plane, and may be far from a real surface's. So may the line-up, where the crystals hardly bond."]}, "run_times": ["structure search with the learned potential PET-MAD and D3 (144 atoms): 291 s on 16 vCPUs (AMD EPYC).", "r²SCAN+rVV10 potentials and edges of a bulk crystal in our DFT code, 2 runs (8 to 20 atoms): 8 s each on 16 vCPUs (AMD EPYC).", "HSE06 band edges of a bulk crystal in our DFT code (8 atoms): 18 s on 16 vCPUs (Intel Xeon).", "HSE06 band edges of a bulk crystal in our DFT code (20 atoms): 29 s on 60 vCPUs (AMD EPYC).", "r²SCAN+rVV10 relaxation of a slab in our DFT code, 3 runs (64 to 144 atoms): 70 to 635 s each on 16 vCPUs (AMD EPYC, Intel Xeon).", "r²SCAN+rVV10 single point of a slab in our DFT code, 3 runs (64 to 144 atoms): 37 to 386 s each on 16 vCPUs (AMD EPYC, Intel Xeon)."]}